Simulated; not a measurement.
{"formula": "La2AuS4", "space_group": "P2_1/c", "property": "Bader charges", "method": {"name": "r²SCAN, with Bader's analysis of the density", "program": "our DFT code", "known_error": "In our tests on over 100 crystals, our DFT code's and VASP's mean charges of an element differed by 0.01 e in the median, and by about 0.3 e at most, in perchlorates, where our DFT code's match a calculation with all the electrons."}, "notes": ["Sites are numbered by element in the order of the structure's list, and are given only where an element's atoms differ by 0.05 e or more.", "A Bader charge is not an oxidation state: in a salt it's usually smaller, and in an alloy it also counts how the atoms share the space.", "Our own script averages the atoms' charges, and gives any maximum of the density on a bond between two like atoms of a non-metal or metalloid to those atoms.", "The values leave out spin–orbit coupling.", "The remaining notes are on the crystal's structure and ground state.", "The gap in r²SCAN is typically 20 to 30% too narrow, by our tests."], "structure": {"cell": {"a": 8.01, "b": 7.596, "c": 10.95, "beta": 102.6}, "sites": [["La", "4e", 0.0457, 0.1991, 0.3465], ["La", "4e", 0.4392, 0.1413, 0.16], ["Au", "4e", 0.3468, 0.5925, 0.0547], ["S", "4e", 0.1063, 0.5436, 0.4678], ["S", "4e", 0.1561, 0.1103, 0.6119], ["S", "4e", 0.2551, 0.6079, 0.7951], ["S", "4e", 0.4284, 0.1973, 0.8998]], "relaxed_in": "r²SCAN", "starting_structure": "a guess, made by putting other elements into another crystal's structure, and relaxing or resizing it with learned potentials"}, "values": {"mean_charges_e": {"La": 1.92, "Au": 0.02, "S": -0.96}, "charges_of_unlike_sites_e": {"S1": -0.64, "S2": -1.0, "S3": -1.17, "S4": -1.04}, "mean_basin_volumes_Å3": {"La": 20.6, "Au": 22.7, "S": 24.6}}, "ground_state": {"method": "r²SCAN", "program": "our DFT code", "energy_above_hull_meV_per_atom": 40, "magnetic_order": "none"}, "run_times": {"this_property": ["Our DFT code, r²SCAN single point with Bader charges (28 atoms, 60 k-points): 23 s on 16 vCPUs (AMD EPYC)."]}}